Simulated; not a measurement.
{"reaction": "Pt(CH3)2(CO) + H2O → PtH(CH3)2(OH)(CO)", "what": "Oxidative addition in the gas: the metal inserts into the O–H bond of H2O.", "about": "One reaction of two uncharged molecules in the gas. The first is a precursor for atomic layer or chemical vapour deposition, a fragment of one or the product of its earlier exchanges, and the other a co-reactant, etchant, by-product or radical that it may meet. Such reactions run where doses overlap, and are only analogues of those on a surface. The reaction was listed by rule, so the same pair may react faster in another way, and its molecules may never have been made. Each is taken as a monomer, though some, such as BH3 and many of Al's, dimerise. Formulas show which atoms are joined, and no multiple bonds.", "method": {"program": "PySCF 2.15.1, in Gaussian basis sets with density fitting. Elements beyond Kr have scalar-relativistic core potentials, and lighter ones no relativity.", "search": "The learned potential OrbMol-v2 searched each molecule's shapes, conformers and spins. It sought the path from random guesses with the bonds half made, and by drawing the free molecules together, and followed each saddle down on both sides. Isomers of one complex are taken to interconvert freely.", "structures": "The lowest few forms of each molecule and the lowest path's saddles were relaxed in ωB97X-D3(BJ), in def2-TZVP with def2-SVP on C and H. So were that path's intermediates, and the reactants' complex and the deepest one where the potential binds them by over 34 kJ/mol, in one whole spin. That functional also gave the harmonic vibrations (by finite differences), the dipoles, the Mayer bond orders and the Hirshfeld charges, whose free atoms are spherical, spin-restricted Hartree–Fock ones.", "energies": "Single points on those structures in def2-TZVPD, with no counterpoise correction. ωB97M-V is the main method, and each molecule has the spin that is lowest in it. Open shells are unrestricted, and so is a singlet saddle, pair's complex or molecule with a partly filled d shell, where ωB97X-D3(BJ) finds that lower. Those states were tested for stability only in that functional, from which the others start. The d⁰ molecules of Cr, Ru and Os were tested too, unless a doubt says otherwise, but are taken as open shells only where all four functionals prefer that by 8 kJ/mol or more, since exact exchange favours it. Other singlet molecules are restricted and untested. r²SCAN has no exact exchange, and usually puts barriers too low. Spin–orbit coupling is left out, but for the levels of free O, OH and halogen atoms, which are from separate first-order PBE0 runs in our DFT code.", "CCSD(T)": "On restricted Hartree–Fock orbitals with a frozen core, in def2-TZVPP, plus MP2's change on going to def2-QZVPP. It isn't extrapolated to a complete basis. Transition metals' outer s and p shells, and the d shells of Ga to Br and In to I, are correlated in these valence bases with no counterpoise correction, which overbinds their saddles and complexes (by up to 26 kJ/mol, or 39%, in a few tests in MP2).", "thermal_terms": "Ideal gases at 1 bar, of rigid rotors with unscaled harmonic vibrations, each in one conformer. The entropy of modes under about 100 cm⁻¹ is damped by Grimme's formula. All the methods share these terms.", "rates": "Transition-state theory from the free reactants over each saddle, with Eckart's tunnelling. That is in series with their meeting, as hard spheres 5 Å across, and with the products' parting, by detailed balance with such a meeting (or for a single product, with its falling apart at kT/h). They're forward rates, in the limit of high pressure, with any complex in a steady state. An error of 10 kJ/mol changes one eightfold at 300 °C. The shared entropies' error can be tenfold too, and isn't in the spread."}, "known_errors": ["Against measurements on small molecules, ωB97M-V missed three of our five marks. Its reaction enthalpies are off by 7 kJ/mol on average (8%) in 27 cases with no transition metal, which passed, and by 20 (24%) in 14 with one, which missed. Its 16 rates of abstraction are off threefold on average, which passed. Its 12 other rates are off twentyfold, and their changes between like cases by 106%, which missed. The worst are its only two of transition metals: Ti(NMe2)4 with NH3 is ten million times too slow, for no known reason, and Fe(CO)4 with H2, which changes spin, 20,000 times too fast. Its 20 activation energies are off by 7 kJ/mol (42%), which missed. In that order CCSD(T), which lacks that Ti case, is off by 6%, 16%, elevenfold, eightfold and 21%. Four more cases have no calculated rate. Nearly all the rates are of silanes and germanes, and none is of Mo, W, Ru, Rh or Ir, nor of an exchange between centres, a silylation, an addition to an oxo or a transfer of O.", "In 47 random cases with a rate, most of them small, a separate search from other random starts gave one over ten times higher in 1 (2%), by 300,000 times, and over ten times lower in 2.", "DFT refines only the potential's lowest saddle for a stage, unless that fails. "], "molecules": {"Pt(CH3)2(CO)": {"spin": "singlet", "charges_e": ["Pt +0.26"], "dipole_D": 0.63, "symmetry_number": 1}, "H2O": {"spin": "singlet", "reacting_bonds": ["O–H 0.96 Å, order 1.00"], "dipole_D": 2.05, "symmetry_number": 2}, "PtH(CH3)2(OH)(CO)": {"spin": "singlet", "reacting_bonds": ["Pt–O 1.98 Å, order 0.77", "Pt–H 1.53 Å, order 0.84"], "charges_e": ["Pt +0.43"], "dipole_D": 2.46, "symmetry_number": 1}}, "the_parted_bond_in_the_product": "O–H 3.37 Å, order 0.06", "reaction_enthalpy_at_298_K_kJ_mol": {"ωB97M-V": 46.7, "PW6B95-D3(BJ)": 58.8, "PBE0-D3(BJ)": 51.3, "r²SCAN-D4": 31.9, "CCSD(T)": 38.7, "range": "26.9 kJ/mol, 59% of their mean size", "signs": "agree"}, "of_which_zero_point_kJ_mol": 7.7, "reaction_entropy_at_298_K_J_mol_K": -152.1, "ωB97M-V_reaction_free_energy_at_1_bar_kJ_mol": {"100 °C": 103.5, "200 °C": 118.6, "300 °C": 133.7, "400 °C": 148.5}, "paths": [{"whole_spin": "singlet", "tries": 256, "path": "The lowest found. A lower one may exist.", "stages": [{"saddle_between": "the reactants' complex and the product, by descents in DFT", "imaginary_mode_cm-1": "790i", "enthalpy_over_the_free_reactants_at_298_K_kJ_mol": {"ωB97M-V": 105.5, "PW6B95-D3(BJ)": 113.0, "PBE0-D3(BJ)": 105.1, "r²SCAN-D4": 83.6, "CCSD(T)": 98.2, "range": "29.4 kJ/mol, 29% of their mean size", "signs": "agree"}, "of_which_zero_point_kJ_mol": 0.6, "entropy_at_298_K_J_mol_K": -154.6, "parting": ["O–H 1.72 Å, order 0.21"], "forming": ["Pt–O 2.08 Å, order 0.61", "Pt–H 1.53 Å, order 0.82"], "charge_on_the_first_reactants_atoms_e": 0.21, "structure_Å": "Pt 0.00 0.00 0.00; C 0.02 2.02 -0.42; H 0.51 2.27 -1.38; H -1.03 2.34 -0.50; H 0.49 2.61 0.38; C 0.04 0.53 1.98; H -0.85 1.14 2.20; H 0.93 1.14 2.22; H 0.03 -0.35 2.64; C -0.03 -0.47 -1.94; O -0.02 -0.73 -3.04; O 0.02 -2.03 0.47; H 1.25 -0.85 0.24; H 0.04 -2.10 1.43"}], "lowest_complexes_found": [{"what": "the reactants' complex", "enthalpy_over_the_free_reactants_at_298_K_kJ_mol": {"ωB97M-V": -64.0, "PW6B95-D3(BJ)": -54.9, "PBE0-D3(BJ)": -59.0, "r²SCAN-D4": -63.1, "range": "9.1 kJ/mol, 15% of their mean size", "signs": "agree"}, "entropy_at_298_K_J_mol_K": -132.3, "parting": ["O–H 0.97 Å, order 0.96"], "forming": ["Pt–O 2.28 Å, order 0.24", "Pt–H 2.65 Å, order 0.00"], "charge_on_the_first_reactants_atoms_e": -0.17}]}], "rates": {"°C": [100, 200, 300, 400], "log10_rate_constant_cm3_per_molecule_and_s": {"ωB97M-V": [-29.0, -25.8, -23.6, -22.0], "PW6B95-D3(BJ)": [-30.1, -26.6, -24.2, -22.6], "PBE0-D3(BJ)": [-29.0, -25.7, -23.5, -21.9], "r²SCAN-D4": [-26.0, -23.3, -21.6, -20.3], "CCSD(T)": [-28.0, -25.0, -22.9, -21.4], "range": [4.1, 3.3, 2.6, 2.3]}, "ωB97M-V_log10_chance_per_collision": [-19.8, -16.5, -14.4, -12.8], "ωB97M-V_limited_at_300_°C_by": "a saddle", "ωB97M-V_tunnelling_factor_at_the_highest_saddle": [1.5, 1.3, 1.2, 1.1]}, "doubts": ["A single product has to lose its energy in collisions, so at a reactor's low pressure the rate can be far lower, or the product may fall apart in another way.", "Some of these results are doubtful; see the notes after them."], "notes_on_the_results": {"doubts": ["In ωB97X-D3(BJ) PtH(CH3)2(OH)(CO) has a singlet form at least 115 kJ/mol lower, in which a new C–H bond has formed, so it may not last."]}, "run_times": ["search over shapes, conformers and spins, with the learned potential OrbMol-v2, 3 runs (3 to 14 atoms): 13 to 79 s each on 4 vCPUs (AMD EPYC, Intel Xeon).", "ωB97X-D3(BJ) relaxations and vibrations, and single points in four functionals, in PySCF, 2 runs (11 to 14 atoms): 239 to 842 s each on 8 vCPUs (Intel Xeon).", "ωB97X-D3(BJ) relaxations and vibrations, and single points in four functionals, in PySCF (3 atoms): 18 s on 4 vCPUs (AMD EPYC).", "search for a reaction's path, with the learned potential OrbMol-v2, 3 runs (14 atoms): 166 to 511 s each on 16 vCPUs (AMD EPYC, Intel Xeon).", "ωB97X-D3(BJ) saddle search and vibrations, and single points in four functionals, in PySCF (14 atoms): 1,313 s on 8 vCPUs (Intel Xeon).", "ωB97X-D3(BJ) relaxation of a complex, its vibrations, and single points in four functionals, in PySCF (14 atoms): 846 s on 8 vCPUs (AMD EPYC).", "CCSD(T) in a triple-zeta basis, and MP2 in that and a quadruple-zeta one, in PySCF, 3 runs (11 to 14 atoms): 671 to 1,848 s each on 16 vCPUs (AMD EPYC).", "CCSD(T) in a triple-zeta basis, and MP2 in that and a quadruple-zeta one, in PySCF (3 atoms): 5 s on 4 vCPUs (AMD EPYC)."]}